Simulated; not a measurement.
{"formula": "Hf4GaP", "space_group": "I422", "property": "Bader charges", "method": {"name": "r²SCAN, with Bader's analysis of the density", "program": "our DFT code", "known_error": "In our tests on over 100 crystals, our DFT code's and VASP's mean charges of an element differed by 0.01 e in the median, and by about 0.3 e at most, in perchlorates, where our DFT code's match a calculation with all the electrons."}, "notes": ["A Bader charge is not an oxidation state: in a salt it's usually smaller, and in an alloy it also counts how the atoms share the space.", "Our own script averages the atoms' charges, and gives any maximum of the density on a bond between two like atoms of a non-metal or metalloid to those atoms.", "Electrons between the atoms, as in an electride, count as an atom's unless the density has a maximum there.", "The values leave out spin–orbit coupling."], "caution": "The crystal's structure or ground state is in some doubt; see the notes after the results.", "structure": {"cell": {"a": 6.531, "c": 5.216}, "sites": [["Hf", "8j", 0.1562, 0.6562, 0.25], ["Ga", "2a", 0, 0, 0], ["P", "2b", 0, 0, 0.5]], "relaxed_in": "r²SCAN", "starting_structure": "a guess, made by putting other elements into another crystal's structure, and relaxing or resizing it with learned potentials"}, "values": {"mean_charges_e": {"Hf": 0.79, "Ga": -1.35, "P": -1.82}, "mean_basin_volumes_Å3": {"Hf": 17.8, "Ga": 19.1, "P": 20.8}}, "ground_state": {"method": "r²SCAN", "program": "our DFT code", "energy_above_hull_meV_per_atom": 0, "magnetic_order": "none"}, "notes_on_the_results": {"notes": ["The remaining notes are on the crystal's structure and ground state.", "Learned potentials relaxed some other structures of this formula and put them higher, and DFT didn't calculate them, so one may still be lower."]}, "run_times": {"this_property": ["Our DFT code, r²SCAN single point with Bader charges (6 atoms, 768 k-points): 39 s on 4 vCPUs (AMD EPYC)."]}}